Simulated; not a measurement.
{"series": "Pairs of Ge on a site of Si with a defect on a site of Si in silicon, at the charge -1", "what_changes": "the partner", "about": "These values are gathered from the members' own records, and the series may have further members that aren't given here. A pair of members is compared in the methods that have both. The methods disagree on it if two put it in opposite orders, each by more than any stated margin, and it's otherwise too close to tell if one is within that margin. Signs are counted likewise. A percentage is null where the mean size is within the margin. Agreement between methods doesn't show that they're right.", "quantities": [{"quantity": "the relaxation volume with the Fermi level tied to the valence band's edge, in Å³", "methods_and_checks": ["Plane-wave PAW DFT, from supercells' stresses, with each method on its own lattice. Against measurements, and as a share of their mean size, HSE06 missed the volumes of 12 dopants in Si, Ge, GaAs and diamond by 20% on average, the pressure shifts of 16 levels in Si, Ge, GaAs and InP by 19%, and the traceless dipoles of 6 defects in Si and diamond by 26%, with every clear sign right. Most of those levels' shifts are largely the band's own. No other host was checked, and so no oxide or nitride."], "members": [{"member": "N on a site of Si", "HSE06": -20.1, "DD-r²SCAN": -19.7, "r²SCAN": -19.7}, {"member": "a vacancy of Si", "note": "The search's lowest state in HSE06 had three unpaired electrons. A distorted one with a single unpaired electron was chosen by hand instead, as the likelier real state, so it needn't be HSE06's lowest.", "HSE06": -18.6, "DD-r²SCAN": -17.3, "r²SCAN": -17.1}], "agreement": {"margin": 0.7, "all methods": {"on_each_member's_sign": {"agree": 2, "disagree": 0}, "on_each_pair's_order": {"agree": 1, "disagree": 0}}, "DD-r²SCAN against HSE06": {"on_each_member's_sign": {"agree": 2, "disagree": 0}, "on_each_pair's_order": {"agree": 1, "disagree": 0}, "mean_difference": 0.85, "mean_absolute_difference_as_percent_of_the_mean_size": 4.4, "mean_absolute_difference_in_changes_between_members_as_percent_of_their_mean_size": 60.0}, "r²SCAN against HSE06": {"on_each_member's_sign": {"agree": 2, "disagree": 0}, "on_each_pair's_order": {"agree": 1, "disagree": 0}, "mean_difference": 0.95, "mean_absolute_difference_as_percent_of_the_mean_size": 4.9, "mean_absolute_difference_in_changes_between_members_as_percent_of_their_mean_size": 73.3}}}]}